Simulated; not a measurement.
{"material": "R-3c Ga₂O₃(10-11) on P4₂/mnm MnF₂(100)", "family": "junctions of semiconductors and insulators", "design": {"substrate": "MnF2", "film": "Ga2O3 R-3c", "fit": 1}, "method": "One abrupt interface between two stoichiometric slabs in vacuum, at 0 K, with the film strained to the substrate. Indices are on the axes of each space group's standard setting. Each crystal was relaxed beforehand in r²SCAN+rVV10 in VASP. The learned potential PET-MAD ranked its faces and endings, and with D3 chose the arrangement, and but for magnetic metals and some other magnets set the film's thinning and inner displacements and each slab's far face, which DFT holds as they are. r²SCAN+rVV10 in our DFT code (PAW, 480 eV, dipole correction) relaxed up to 6 Å on each side of the interface, and the same atoms of each slab alone, for up to three pairs of endings. The values are those of the pair with the highest work of separation less the cost of its two cuts, which is the potential's less what the bare slabs gain in DFT. Band edges are those of the unstrained bulk crystals in HSE06, plus any spin–orbit shift from r²SCAN in VASP, lined up by the atoms' potentials in each slab's middle, and followed to the interface along any field there.", "check_against_measurements": {"summary": "The valence offsets were compared with published measurements on 103 pairs, whatever face was measured, and the conduction offsets on 40, many of them derived from measured gaps. They were 0.91 and 0.93 eV off (root mean square). Half of the valence offsets were within 0.38 eV, but 19 missed by over 1 eV, and the worst by 3.9 eV. Sorted afterwards, those with a face that is said to be made neutral by a partly filled plane, or with a warning of a field, did no better than predicting no change, and those with a gap of over 6 eV were about 1.2 eV off. The work and the dipole are unchecked. About a fifth of the library was added after this comparison: most of its magnets, ordered alloys and semimetals, every crystal of over 24 atoms, and those with Pr, Nd or a noble gas.", "properties": {"valence offset": {"bar": "missed, with a mean error in a change of 0.92 eV, against a bar of 0.35 and 1.76 for predicting no change", "least_change_taken_as_resolved": "0.95 eV"}, "conduction offset": {"bar": "missed, with a mean error in a change of 0.70 eV, against a bar of 0.35 and 1.42 for predicting no change", "least_change_taken_as_resolved": "0.95 eV"}}}, "known_limit": "Our DFT code often warns that a k-mesh, which is shifted off Γ, lacks the crystal's symmetry. For 107 bulk crystals with that warning, the HSE06 gaps were within 0.1 eV of VASP's. Its effect on the slabs is untested.", "warnings": ["HSE06 can miss a magnet's gap by over 1 eV. It makes those of iron(III)'s and chromium(III)'s oxides too wide, and those of manganese(II)'s compounds too narrow.", "Nothing tests how far the two crystals would react in time, or whether this interface could be grown. Other faces, endings or oxygen contents can give very different values."], "substrate": {"formula": "MnF2", "space_group": "P4_2/mnm", "lattice_lengths_A": [4.835, 4.835, 3.29], "face": "(100)", "cells_in_the_ending": 1, "outer_planes_before_relaxing": "F, Mn at 0.9 Å, F at 1.9 Å, F at 2.4 Å", "on_the_relaxed_bare_face": "each element's outermost atom lies at a depth of 0.0 Å for F and 0.9 Å for Mn", "space_group_note": "The group is that without the spins. The cell was relaxed in a magnetic order of lower symmetry.", "hse06_gap_eV": 4.82, "r2scan_rvv10_gap_without_spin_orbit_coupling_eV": 2.88, "spin_orbit_coupling_included": false, "bare_ionisation_energy_eV": 7.56, "bare_electron_affinity_eV": 2.74}, "film": {"formula": "Ga2O3", "space_group": "R-3c", "lattice_lengths_A": [4.985, 4.985, 13.421], "face": "(10-11)", "cells_in_the_ending": 1, "outer_planes_before_relaxing": "O, Ga at 0.4 Å, O at 0.8 Å, Ga at 1.2 Å", "on_the_relaxed_bare_face": "each element's outermost atom lies at a depth of 0.0 Å for O and 0.8 Å for Ga", "note": "The lattice lengths are the unstrained crystal's, and the bare levels the strained film's.", "hse06_gap_eV": 4.63, "r2scan_rvv10_gap_without_spin_orbit_coupling_eV": 3.53, "spin_orbit_coupling_included": true, "bare_ionisation_energy_eV": 9.11, "bare_electron_affinity_eV": 4.47}, "fit": "2 cells of Ga₂O₃(10-11) on 3 of MnF₂(100), with [1-210] along [010], in 47.7 Å² and 162 atoms; the film is strained by +5.0% and −3.0% in the plane and −0.2% along its normal", "values": {"valence_offset_eV": -1.02, "conduction_offset_eV": -1.2, "work_of_separation_J_per_m2": 0.76, "shortest_distance_across_A": 1.94, "interface_dipole_eV": 0.53, "alignment": "staggered (type II), with the lower conduction edge in Ga₂O₃ and the higher valence edge in MnF₂"}, "standard_errors": {}, "definitions": {"valence_offset_eV": "The film's valence edge less the substrate's.", "conduction_offset_eV": "The film's conduction edge less the substrate's.", "work_of_separation_J_per_m2": "The energy to part the interface into two relaxed slabs, with the film still strained.", "shortest_distance_across_A": "The shortest distance between an atom of the substrate and one of the film.", "interface_dipole_eV": "How far joining raises the film's levels against the substrate's, from where a common vacuum level puts them."}, "search": ["the learned potential PET-MAD, with D3's dispersion, relaxed 32 placings, and has a work of separation of 0.63 J/m² for this one", "MnF₂ ends, before relaxing and in one cell of its face, in F, Mn at 0.9 Å, F at 1.9 Å, F at 2.4 Å", "Ga₂O₃ ends, before relaxing and in one cell of its face, in O, Ga at 0.4 Å, O at 0.8 Å, Ga at 1.2 Å", "the potential has no spin, and was given Zn in place of Mn", "in the search, magnetic MnF₂ kept its bulk's structure throughout"], "other_endings": [], "bonding": "shortest distance across 1.94 Å (Ga–F, the film's atom first); contacts within 1.17 times their covalent radii and 0.7 Å of both atoms' shortest: Ga–F 2.1 per nm² at 1.94 Å, O–Mn 2.1 per nm² at 1.99 Å", "magnetism": ["bulk MnF₂ is antiferromagnetic, with 4.6 µB on Mn, which came lowest from 7 collinear starts in VASP's r²SCAN before it was relaxed, by 15 meV for each magnetic atom; longer and non-collinear orders weren't tried, and the real crystal's may differ", "in our DFT code's spheres, which differ from VASP's, its magnetic atoms nearest the interface have 4.0 to 4.1 µB on Mn, against 4.1 µB on Mn at the bare face; inside the slab they have 4.2 µB on Mn", "MnF₂'s cells are counted as magnetic ones, and its slab's moments needn't cancel", "with spins started as in the bulk, the joined cell has 0.0 µB, and its parts 0.0"], "moments_of_the_structures_atoms_bohr_magnetons": [-0.07, -4.18, -0.02, 0.02, 4.2, 0.03, -0.03, -4.2, -0.03, 0.03, 4.2, 0.03, -0.03, -4.2, -0.03, 0.03, 4.2, 0.03, -0.03, -4.16, -0.02, 0.01, 4.06, 0.06, -0.07, -4.18, -0.02, 0.02, 4.2, 0.03, -0.03, -4.2, -0.03, 0.03, 4.2, 0.03, -0.03, -4.2, -0.03, 0.03, 4.2, 0.03, -0.03, -4.21, -0.02, 0.03, 4.14, 0.05, -0.07, -4.18, -0.02, 0.02, 4.2, 0.03, -0.03, -4.2, -0.03, 0.03, 4.2, 0.03, -0.03, -4.2, -0.03, 0.03, 4.2, 0.03, -0.03, -4.19, -0.03, 0.03, 4.05, 0.09, -0.0, 0.0, 0.0, -0.0, 0.0, -0.0, 0.0, -0.0, 0.0, 0.0, -0.0, 0.0, -0.0, 0.0, 0.0, 0.0, 0.0, 0.0, 0.0, 0.0, 0.0, 0.0, 0.0, 0.0, 0.0, 0.0, 0.0, 0.0, 0.0, 0.0, 0.0, 0.0, 0.0, 0.0, 0.0, 0.0, 0.0, 0.0, 0.0, 0.0, 0.0, 0.0, 0.01, 0.0, 0.0, -0.0, -0.0, 0.0, -0.0, 0.0, -0.0, 0.0, -0.0, 0.0, -0.0, -0.0, 0.0, -0.0, 0.0, 0.0, 0.0, 0.0, -0.0, 0.0, 0.0, -0.0, 0.0, 0.0, 0.0, 0.0, 0.0, 0.0, 0.0, 0.0, -0.0, 0.0, 0.0, 0.0, 0.0, 0.0, 0.0, 0.0, 0.0, 0.0, 0.0, 0.0, 0.0, 0.0, 0.0, 0.03], "structure": {"cell_A": [[0.0, 4.835, 0.0], [-9.869, 0.0, 0.0], [0.0, 0.0, 51.84]], "symbols": "F Mn F F Mn F F Mn F F Mn F F Mn F F Mn F F Mn F F Mn F F Mn F F Mn F F Mn F F Mn F F Mn F F Mn F F Mn F F Mn F F Mn F F Mn F F Mn F F Mn F F Mn F F Mn F F Mn F F Mn F O Ga O Ga O O Ga O Ga O O Ga O Ga O O Ga O Ga O O Ga O Ga O O Ga O Ga O O Ga O Ga O O Ga O Ga O O Ga O Ga O O Ga O Ga O O Ga O Ga O O Ga O Ga O O Ga O Ga O O Ga O Ga O O Ga O Ga O O Ga O Ga O O Ga O Ga O O Ga O Ga O", "substrate_atoms": 72, "positions_from_the_learned_potential_A": [[-6.58, 1.47, 6.75], [-4.93, 2.42, 7.7], [-6.58, 3.37, 8.64], [-4.93, 0.95, 9.17], [-6.58, 4.84, 10.11], [-4.93, 3.89, 11.06], [-6.58, 1.47, 11.58], [-4.93, 2.42, 12.53], [-6.58, 3.37, 13.48], [-4.93, 0.95, 14.0], [-6.58, 4.84, 14.95], [-4.93, 3.89, 15.9], [-6.58, 1.47, 16.42], [-4.93, 2.42, 17.37], [-6.58, 3.37, 18.32], [-4.93, 0.95, 18.84], [-6.58, 0.0, 19.79], [-4.93, 3.89, 20.73], [-6.58, 1.47, 21.26], [-4.93, 2.42, 22.2], [-6.58, 3.37, 23.15], [-4.93, 0.95, 23.67], [-6.58, 0.0, 24.62], [-4.93, 3.89, 25.57], [-3.29, 1.47, 6.75], [-1.64, 2.42, 7.7], [-3.29, 3.37, 8.64], [-1.64, 0.95, 9.17], [-3.29, 4.84, 10.11], [-1.64, 3.89, 11.06], [-3.29, 1.47, 11.58], [-1.64, 2.42, 12.53], [-3.29, 3.37, 13.48], [-1.64, 0.95, 14.0], [-3.29, 4.84, 14.95], [-1.64, 3.89, 15.9], [-3.29, 1.47, 16.42], [-1.64, 2.42, 17.37], [-3.29, 3.37, 18.32], [-1.64, 0.95, 18.84], [-3.29, 0.0, 19.79], [-1.64, 3.89, 20.73], [-3.29, 1.47, 21.26], [-1.64, 2.42, 22.2], [-3.29, 3.37, 23.15], [-1.64, 0.95, 23.67], [-3.29, 0.0, 24.62], [-1.64, 3.89, 25.57], [0.0, 1.47, 6.75], [-8.22, 2.42, 7.7], [0.0, 3.37, 8.64], [-8.22, 0.95, 9.17], [0.0, 4.84, 10.11], [-8.22, 3.89, 11.06], [0.0, 1.47, 11.58], [-8.22, 2.42, 12.53], [0.0, 3.37, 13.48], [-8.22, 0.95, 14.0], [0.0, 4.84, 14.95], [-8.22, 3.89, 15.9], [0.0, 1.47, 16.42], [-8.22, 2.42, 17.37], [0.0, 3.37, 18.32], [-8.22, 0.95, 18.84], [0.0, 0.0, 19.79], [-8.22, 3.89, 20.73], [0.0, 1.47, 21.26], [-8.22, 2.42, 22.2], [0.0, 3.37, 23.15], [-8.22, 0.95, 23.67], [0.0, 0.0, 24.62], [-8.22, 3.89, 25.57], [-1.88, 0.0, 45.09], [-2.58, 1.45, 44.31], [-4.02, 2.62, 44.19], [-5.67, 1.7, 43.88], [-5.97, 4.73, 43.52], [-3.29, 0.57, 42.76], [-4.22, 3.81, 42.59], [-5.64, 2.43, 42.09], [-2.08, 1.37, 41.56], [-2.87, 3.06, 41.3], [-5.18, 4.55, 40.85], [-5.95, 1.39, 40.45], [-2.43, 0.41, 39.98], [-3.82, 3.81, 39.63], [-4.63, 2.12, 39.23], [-1.98, 3.06, 38.79], [-2.8, 1.37, 38.39], [-4.19, 4.74, 37.98], [-5.59, 1.38, 37.58], [-6.4, 3.06, 37.18], [-3.76, 2.12, 36.74], [-4.57, 3.8, 36.34], [-5.97, 0.44, 35.94], [-2.43, 1.39, 35.53], [-3.24, 4.53, 35.13], [-5.53, 3.06, 34.69], [-6.34, 1.37, 34.29], [-2.8, 2.32, 33.88], [-4.2, 3.79, 33.48], [-5.01, 0.64, 33.07], [-2.37, 4.53, 32.64], [-3.09, 1.42, 32.19], [-4.52, 2.81, 31.89], [-5.95, 1.34, 31.5], [-1.76, 2.18, 31.0], [-4.07, 0.57, 30.58], [-4.88, 3.72, 30.27], [-6.24, 2.32, 29.92], [-2.89, 1.24, 29.21], [-3.64, 2.92, 29.08], [-5.86, 4.52, 28.52], [-1.27, 4.29, 27.59], [-3.03, 0.13, 27.56], [-4.44, 3.63, 27.48], [-5.04, 1.95, 27.0], [-6.81, 2.42, 45.09], [-7.52, 3.87, 44.31], [-8.95, 0.21, 44.19], [-0.74, 4.12, 43.88], [-1.04, 2.31, 43.52], [-8.22, 2.99, 42.76], [-9.16, 1.39, 42.59], [-0.71, 0.01, 42.09], [-7.01, 3.79, 41.56], [-7.81, 0.64, 41.3], [-0.25, 2.13, 40.85], [-1.02, 3.81, 40.45], [-7.36, 2.83, 39.98], [-8.75, 1.39, 39.63], [-9.56, 4.53, 39.23], [-6.92, 0.64, 38.79], [-7.73, 3.79, 38.39], [-9.12, 2.32, 37.98], [-0.65, 3.79, 37.58], [-1.47, 0.64, 37.18], [-8.69, 4.53, 36.74], [-9.5, 1.38, 36.34], [-1.04, 2.85, 35.94], [-7.37, 3.81, 35.53], [-8.18, 2.12, 35.13], [-0.6, 0.64, 34.69], [-1.41, 3.79, 34.29], [-7.74, 4.74, 33.88], [-9.13, 1.38, 33.48], [-0.08, 3.06, 33.07], [-7.31, 2.12, 32.64], [-8.12, 3.79, 32.23], [-9.52, 0.43, 31.84], [-1.04, 3.87, 31.36], [-6.77, 4.52, 31.04], [-9.04, 3.08, 30.55], [-9.86, 1.41, 30.24], [-1.34, 0.13, 29.62], [-7.67, 3.83, 29.35], [-8.62, 0.6, 29.0], [-0.8, 2.63, 28.23], [-6.25, 1.5, 28.23], [-7.68, 2.7, 27.79], [-9.2, 1.76, 27.53], [-0.2, 0.59, 26.52]], "relaxed_positions_A": [[-6.58, 1.47, 6.75], [-4.93, 2.42, 7.7], [-6.58, 3.37, 8.64], [-4.93, 0.95, 9.17], [-6.58, 4.84, 10.11], [-4.93, 3.89, 11.06], [-6.58, 1.47, 11.58], [-4.93, 2.42, 12.53], [-6.58, 3.37, 13.48], [-4.93, 0.95, 14.0], [-6.58, 4.84, 14.95], [-4.93, 3.89, 15.9], [-6.58, 1.47, 16.42], [-4.93, 2.42, 17.37], [-6.58, 3.37, 18.32], [-4.93, 0.95, 18.84], [-6.58, 0.0, 19.79], [-4.91, 3.84, 20.64], [-6.57, 1.41, 21.33], [-4.87, 2.45, 22.15], [-6.47, 3.52, 22.94], [-4.81, 1.02, 23.62], [-6.51, 0.13, 24.44], [-4.9, 4.44, 25.63], [-3.29, 1.47, 6.75], [-1.64, 2.42, 7.7], [-3.29, 3.37, 8.64], [-1.64, 0.95, 9.17], [-3.29, 4.84, 10.11], [-1.64, 3.89, 11.06], [-3.29, 1.47, 11.58], [-1.64, 2.42, 12.53], [-3.29, 3.37, 13.48], [-1.64, 0.95, 14.0], [-3.29, 4.84, 14.95], [-1.64, 3.89, 15.9], [-3.29, 1.47, 16.42], [-1.64, 2.42, 17.37], [-3.29, 3.37, 18.32], [-1.64, 0.95, 18.84], [-3.29, 0.0, 19.79], [-1.64, 3.85, 20.73], [-3.22, 1.44, 21.28], [-1.61, 2.39, 22.25], [-3.24, 3.43, 23.15], [-1.52, 0.97, 23.86], [-3.15, 0.06, 24.68], [-2.04, 3.49, 25.73], [0.0, 1.47, 6.75], [-8.22, 2.42, 7.7], [0.0, 3.37, 8.64], [-8.22, 0.95, 9.17], [0.0, 4.84, 10.11], [-8.22, 3.89, 11.06], [0.0, 1.47, 11.58], [-8.22, 2.42, 12.53], [0.0, 3.37, 13.48], [-8.22, 0.95, 14.0], [0.0, 4.84, 14.95], [-8.22, 3.89, 15.9], [0.0, 1.47, 16.42], [-8.22, 2.42, 17.37], [0.0, 3.37, 18.32], [-8.22, 0.95, 18.84], [0.0, 0.0, 19.79], [-8.23, 3.85, 20.7], [0.04, 1.44, 21.31], [-8.19, 2.46, 22.25], [-0.01, 3.44, 23.11], [-8.26, 1.14, 23.84], [0.11, -0.21, 24.76], [-7.94, 3.8, 25.17], [-1.96, -0.06, 45.03], [-2.66, 1.39, 44.25], [-4.1, 2.57, 44.13], [-5.75, 1.64, 43.83], [-6.05, 4.67, 43.46], [-3.37, 0.51, 42.7], [-4.31, 3.75, 42.54], [-5.73, 2.37, 42.03], [-2.16, 1.31, 41.5], [-2.96, 3.0, 41.24], [-5.26, 4.49, 40.79], [-6.03, 1.33, 40.39], [-2.51, 0.35, 39.92], [-3.9, 3.75, 39.58], [-4.71, 2.06, 39.17], [-2.06, 3.0, 38.74], [-2.88, 1.31, 38.33], [-4.27, 4.68, 37.93], [-5.67, 1.32, 37.53], [-6.48, 3.0, 37.12], [-3.84, 2.06, 36.69], [-4.65, 3.74, 36.28], [-6.05, 0.38, 35.88], [-2.51, 1.33, 35.47], [-3.32, 4.47, 35.07], [-5.61, 3.0, 34.63], [-6.42, 1.31, 34.23], [-2.88, 2.26, 33.82], [-4.28, 3.73, 33.42], [-5.1, 0.58, 33.02], [-2.45, 4.47, 32.58], [-3.21, 1.34, 32.15], [-4.61, 2.78, 31.82], [-6.04, 1.32, 31.4], [-1.88, 2.09, 30.94], [-4.17, 0.58, 30.51], [-4.96, 3.72, 30.22], [-6.34, 2.33, 29.79], [-2.87, 1.31, 29.19], [-3.76, 2.93, 28.99], [-6.02, 4.58, 28.39], [-1.51, 4.06, 27.72], [-3.11, 0.2, 27.59], [-4.56, 3.74, 27.42], [-5.22, 2.15, 26.8], [-6.89, 2.36, 45.03], [-7.6, 3.81, 44.25], [-9.03, 0.15, 44.13], [-0.82, 4.06, 43.83], [-1.12, 2.25, 43.46], [-8.3, 2.93, 42.7], [-9.24, 1.33, 42.54], [-0.79, -0.05, 42.03], [-7.09, 3.73, 41.5], [-7.89, 0.58, 41.24], [-0.33, 2.07, 40.79], [-1.1, 3.75, 40.39], [-7.44, 2.77, 39.92], [-8.83, 1.33, 39.58], [-9.64, 4.47, 39.17], [-7.0, 0.58, 38.74], [-7.81, 3.73, 38.33], [-9.2, 2.26, 37.93], [-0.73, 3.73, 37.53], [-1.55, 0.58, 37.12], [-8.77, 4.47, 36.69], [-9.59, 1.32, 36.28], [-1.12, 2.79, 35.88], [-7.45, 3.75, 35.47], [-8.26, 2.06, 35.07], [-0.68, 0.58, 34.63], [-1.49, 3.73, 34.23], [-7.82, 4.68, 33.82], [-9.22, 1.32, 33.42], [-0.16, 3.0, 33.02], [-7.39, 2.06, 32.58], [-8.18, 3.74, 32.17], [-9.59, 0.35, 31.83], [-1.13, 3.78, 31.33], [-6.83, 4.49, 30.98], [-9.13, 3.01, 30.51], [-9.95, 1.32, 30.27], [-1.42, -0.02, 29.64], [-7.75, 3.77, 29.28], [-8.7, 0.54, 29.06], [-1.07, 2.34, 28.27], [-6.34, 1.56, 28.06], [-7.93, 2.62, 27.69], [-9.38, 1.53, 27.61], [-0.22, 0.16, 26.69]], "largest_force_eV_per_A": 0.076}, "run_times": ["structure search with the learned potential PET-MAD and D3 (162 atoms): 326 s on 16 vCPUs (Intel Xeon).", "r²SCAN+rVV10 potentials and edges of a bulk crystal in our DFT code, 2 runs (6 to 10 atoms): 5 to 6 s each on 16 vCPUs (AMD EPYC).", "HSE06 band edges of a bulk crystal in our DFT code, 2 runs (6 to 10 atoms): 7 to 20 s each on 16 vCPUs (AMD EPYC, Intel Xeon).", "r²SCAN+rVV10 relaxation of a slab in our DFT code, 4 runs (72 to 162 atoms): 66 to 2,970 s each on 16 vCPUs (Intel Xeon).", "r²SCAN+rVV10 single point of a slab in our DFT code (162 atoms): 175 s on 60 vCPUs (Intel Xeon).", "r²SCAN+rVV10 single point of a slab in our DFT code, 2 runs (72 to 90 atoms): 47 to 53 s each on 16 vCPUs (AMD EPYC, Intel Xeon)."]}